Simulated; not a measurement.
{"formula": "V10Mn", "space_group": "C2/m", "property": "Bader charges", "method": {"name": "r²SCAN, with Bader's analysis of the density", "program": "our DFT code", "known_error": "In our tests on over 100 crystals, our DFT code's and VASP's mean charges of an element differed by 0.01 e in the median, and by about 0.3 e at most, in perchlorates, where our DFT code's match a calculation with all the electrons."}, "notes": ["Sites are numbered by element in the order of the structure's list, and are given only where an element's atoms differ by 0.05 e or more.", "A Bader charge is not an oxidation state: in a salt it's usually smaller, and in an alloy it also counts how the atoms share the space.", "Our own script averages the atoms' charges, and gives any maximum of the density on a bond between two like atoms of a non-metal or metalloid to those atoms.", "Electrons between the atoms, as in an electride, count as an atom's unless the density has a maximum there.", "The remaining notes are on the crystal's structure and ground state.", "r²SCAN can give a metal moments that are too large, or that the real one lacks, and can choose the wrong order."], "structure": {"cell": {"a": 13.864, "b": 4.174, "c": 5.014, "beta": 88.5}, "sites": [["V", "4i", 0.0909, 0, 0.4536], ["V", "4i", 0.1815, 0, 0.913], ["V", "4i", 0.2724, 0, 0.3633], ["V", "4i", 0.3634, 0, 0.8137], ["V", "4i", 0.4554, 0, 0.2712], ["Mn", "2a", 0, 0, 0]], "relaxed_in": "r²SCAN", "starting_structure": "a guess, made by putting other elements into another crystal's structure, and relaxing or resizing it with learned potentials"}, "values": {"mean_charges_e": {"V": 0.09, "Mn": -0.94}, "charges_of_unlike_sites_e": {"V1": 0.1, "V2": 0.11, "V3": 0.01, "V4": 0.06, "V5": 0.19}, "mean_basin_volumes_Å3": {"V": 12.9, "Mn": 15.7}}, "ground_state": {"method": "r²SCAN", "program": "our DFT code", "energy_above_hull_meV_per_atom": 9, "magnetic_order": "antiferromagnetic"}, "run_times": {"this_property": ["Our DFT code, r²SCAN single point with Bader charges (22 atoms, 336 k-points, spin-polarised): 2.8 min on 16 vCPUs (AMD EPYC)."]}}